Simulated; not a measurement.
{"property": "energy of slip along a plane", "host": "NiGa", "host_structure": "B2", "slip": "slip by [0 0 1] on (1 1 0)", "series": ["The slip by [0 0 1] on (1 1 0) in B2 crystals", "Slip in B2 NiGa"], "definition": "It's the generalised stacking-fault energy: the excess over the perfect crystal, for each unit of area, as the crystal above a plane slips on that below. Its highest value is the unstable fault energy, and isn't a dislocation's Peierls barrier. On the straight path the atoms and the cell relax only along the normal. Its second half mirrors its first. On the free path they also relax sideways, at right angles to the vector. No atom relaxes along the vector, and the plane keeps its smallest cell, so a lower route may exist.", "method": "r²SCAN, with plane waves and PAW, in a leaning periodic cell of 22 atoms with no vacuum, and one slip plane in its 22 Å. The learned potential PET-MAD mapped 121 shifts, up to 1.0 Å to either side of the straight path. Its lowest route gave the free path's starts. The plane waves faded out smoothly about a cutoff of 480 eV, with Gaussian smearing of 0.2 eV, and energies are taken to zero width. It was relaxed on 11×8×1 (generalised) k-points, and its energy is on 19×14×2 (generalised). The DFT code's search for lower electronic states ran on each final structure, and included magnetic ones. PBEsol, RPBE and LDA repeated the highest points as single points on r²SCAN's structures, at 360, 360 and 360 eV. The structures were scaled by 0.999 for PBEsol, 1.024 for RPBE and 0.987 for LDA, which brings the pure host to that functional's own volume. There is no spin–orbit coupling, and no vibration or temperature. Neighbours are listed out to 3.04 Å, or to 1.22 times the nearest one's distance if that is more.", "known_errors": "The energy of slip hasn't been checked against measurements. Cells half as long again moved six curves' tops by 0.3% on average. A search on a wider grid, with about four times the points, found no lower unbroken path for any of 20 curves drawn at random.", "geometry_r2SCAN": {"vector_in_the_printed_cells_ang": [-2.878, 0.0, 0.0], "its_length_ang": 2.878, "gap_between_the_atomic_planes_ang": 2.035}, "straight_path": {"highest_energy_mJ_per_m2": {"r2SCAN": 779, "PBEsol": 745, "RPBE": 578, "LDA": 749}, "agreement": "The methods agree on the sign. They span 201, or 28% of their mean size.", "its_share_of_the_vector": 0.5, "steepest_slope_r2SCAN_GPa": 9.37, "curve_r2SCAN": {"share_of_the_vector": [0.1, 0.2, 0.3, 0.4, 0.5], "energy_mJ_per_m2": [152, 415, 619, 742, 779], "restoring_stress_GPa": [8.83, 8.52, 5.74, 2.91, 0.0], "expansion_along_the_normal_ang": [0.06, 0.17, 0.28, 0.34, 0.4], "shortest_distance_across_the_plane_ang": ["Ga–Ni 2.40", "Ni–Ga 2.40", "Ga–Ni 2.41", "Ga–Ni 2.42", "Ni–Ga 2.43"]}, "at_the_highest_point_r2SCAN": {"on_the_coarser_mesh_mJ_per_m2": 807, "nearest_inequivalent_atoms": [{"element": "Ni", "height_ang": -1.32, "neighbours_ang": "1 Ga at 2.433, 2 Ga at 2.443, 4 Ga at 2.494, 2 Ni at 2.831, 2 Ni at 2.878", "bader_charge_e": -0.32}, {"element": "Ga", "height_ang": -1.22, "neighbours_ang": "1 Ni at 2.433, 4 Ni at 2.494, 2 Ni at 2.525, 2 Ga at 2.878, 2 Ga at 2.911", "bader_charge_e": 0.3}, {"element": "Ga", "height_ang": 1.11, "neighbours_ang": "1 Ni at 2.433, 4 Ni at 2.494, 2 Ni at 2.525, 2 Ga at 2.878, 2 Ga at 2.911", "bader_charge_e": 0.3}, {"element": "Ni", "height_ang": 1.22, "neighbours_ang": "1 Ga at 2.433, 2 Ga at 2.443, 4 Ga at 2.494, 2 Ni at 2.831, 2 Ni at 2.878", "bader_charge_e": -0.32}, {"element": "Ni", "height_ang": 3.19, "neighbours_ang": "4 Ga at 2.492, 2 Ga at 2.498, 2 Ga at 2.525, 2 Ni at 2.831, 2 Ni at 2.873, 2 Ni at 2.878", "bader_charge_e": -0.33}, {"element": "Ga", "height_ang": 3.19, "neighbours_ang": "2 Ni at 2.443, 2 Ni at 2.482, 4 Ni at 2.492, 4 Ga at 2.878, 2 Ga at 2.911", "bader_charge_e": 0.35}], "cell_ang": [[2.878, 0.0, 0.0], [0.0, 4.07, 0.0], [-1.439, -2.035, 22.779]], "atoms_ang": ["Ni 0.000 2.035 0.926", "Ga 1.439 0.000 0.930", "Ni 0.000 0.000 2.963", "Ga 1.439 2.035 2.968", "Ni 0.000 2.035 5.014", "Ga 1.439 0.000 5.001", "Ni 0.000 0.000 7.042", "Ga 1.439 2.035 7.036", "Ni 0.000 2.035 9.011", "Ga 1.439 0.000 9.117", "Ni 1.439 0.000 11.550", "Ga 0.000 2.035 11.444", "Ni 1.439 2.035 13.519", "Ga 0.000 0.000 13.525", "Ni 1.439 0.000 15.547", "Ga 0.000 2.035 15.560", "Ni 1.439 2.035 17.598", "Ga 0.000 0.000 17.593", "Ni 1.439 0.000 19.635", "Ga 0.000 2.035 19.631", "Ni 1.439 2.035 21.670", "Ga 0.000 0.000 21.670"]}}, "free_path": {"highest_energy_mJ_per_m2": {"r2SCAN": 402, "PBEsol": 368, "RPBE": 280, "LDA": 375}, "its_share_of_the_vector": 0.73, "curve_r2SCAN": {"share_of_the_vector": [0.1, 0.2, 0.3, 0.4, 0.5, 0.6, 0.7, 0.73, 0.8, 0.9], "energy_mJ_per_m2": [145, 350, 394, 287, 220, 287, 394, 402, 350, 145], "restoring_stress_GPa": [8.51, 4.83, -2.0, -4.22, 0.0, 4.22, 2.0, -0.08, -4.83, -8.51], "expansion_along_the_normal_ang": [0.06, 0.15, 0.12, 0.12, 0.15, 0.15, 0.06], "move_to_the_side_ang": [-0.21, 0.33, 0.63, 0.84, 1.19, 0.84, 0.63, 0.55, 0.33, -0.21], "shortest_distance_across_the_plane_ang": ["Ga–Ni 2.40", "Ga–Ni 2.43", "Ga–Ni 2.46", "Ni–Ga 2.47", "Ni–Ga 2.47", "Ni–Ga 2.47", "Ga–Ni 2.46", "Ni–Ga 2.45", "Ga–Ni 2.43", "Ga–Ni 2.40"]}, "at_the_highest_point_r2SCAN": {"on_the_coarser_mesh_mJ_per_m2": 402, "nearest_inequivalent_atoms": [{"element": "Ni", "height_ang": -1.16, "neighbours_ang": "1 Ga at 2.453, 4 Ga at 2.464, 2 Ga at 2.524, 1 Ni at 2.686, 1 Ni at 2.811, 1 Ni at 2.869, 2 Ni at 2.878", "bader_charge_e": -0.3}, {"element": "Ga", "height_ang": -1.11, "neighbours_ang": "1 Ni at 2.453, 2 Ni at 2.462, 2 Ni at 2.482, 2 Ni at 2.524, 1 Ga at 2.652, 3 Ga at 2.877, 1 Ga at 2.893", "bader_charge_e": 0.3}, {"element": "Ga", "height_ang": 1.07, "neighbours_ang": "1 Ni at 2.453, 2 Ni at 2.462, 2 Ni at 2.482, 2 Ni at 2.523, 1 Ga at 2.652, 3 Ga at 2.877, 1 Ga at 2.892", "bader_charge_e": 0.3}, {"element": "Ni", "height_ang": 1.11, "neighbours_ang": "1 Ga at 2.453, 4 Ga at 2.464, 2 Ga at 2.523, 1 Ni at 2.686, 1 Ni at 2.813, 1 Ni at 2.867, 2 Ni at 2.878", "bader_charge_e": -0.3}, {"element": "Ni", "height_ang": 3.09, "neighbours_ang": "4 Ga at 2.483, 2 Ga at 2.501, 2 Ga at 2.506, 1 Ni at 2.804, 1 Ni at 2.813, 1 Ni at 2.867, 2 Ni at 2.878, 1 Ni at 2.976", "bader_charge_e": -0.34}, {"element": "Ga", "height_ang": 3.12, "neighbours_ang": "2 Ni at 2.466, 2 Ni at 2.483, 2 Ni at 2.490, 2 Ni at 2.501, 1 Ga at 2.808, 3 Ga at 2.877, 1 Ga at 2.892, 1 Ga at 2.939", "bader_charge_e": 0.35}], "cell_ang": [[2.878, 0.0, 0.0], [0.0, 4.07, 0.0], [0.777, 1.487, 22.536]], "atoms_ang": ["Ni 2.878 2.066 0.968", "Ga 1.439 4.095 0.968", "Ni 2.878 4.083 3.000", "Ga 1.439 2.048 3.002", "Ni 2.878 2.015 5.036", "Ga 1.439 4.068 5.037", "Ni 2.878 4.172 7.086", "Ga 1.439 2.127 7.065", "Ni 2.878 2.177 9.067", "Ga 1.439 4.174 9.109", "Ni 0.777 3.388 11.336", "Ga 2.216 1.391 11.294", "Ni 0.777 1.391 13.317", "Ga 2.216 3.436 13.338", "Ni 0.777 3.548 15.367", "Ga 2.216 1.494 15.366", "Ni 0.777 1.480 17.403", "Ga 2.216 3.515 17.400", "Ni 0.777 3.496 19.434", "Ga 2.216 1.467 19.435", "Ni 0.777 1.490 21.470", "Ga 2.216 3.525 21.469"]}}, "perfect_crystal_r2SCAN": {"space_group": "Pm-3m (221)", "unstrained_cell_to_which_the_indices_refer": {"a_ang": 2.878, "b_ang": 2.878, "c_ang": 2.878, "alpha": 90.0, "beta": 90.0, "gamma": 90.0}, "bulk_modulus_at_fixed_shape_and_sites_GPa": 177, "atoms": [{"element": "Ni", "neighbours_ang": "8 Ga at 2.492, 6 Ni at 2.878", "bader_charge_e": -0.34}, {"element": "Ga", "neighbours_ang": "8 Ni at 2.492, 6 Ga at 2.878", "bader_charge_e": 0.34}]}, "run_times": ["r²SCAN relaxation of the perfect crystal, in the DFT code (2 atoms): 16 s on 8 vCPUs (AMD EPYC).", "a search of paths of slip on the learned potential PET-MAD (12 atoms): 25 s on 16 vCPUs (Intel Xeon).", "r²SCAN single points of the perfect crystal, in the DFT code (22 atoms): 310 s on 8 vCPUs (AMD EPYC).", "r²SCAN relaxations and single points along a slip, in the DFT code, 4 runs (22 atoms): 271 to 2,444 s each on 16 vCPUs (AMD EPYC).", "PBEsol search for the perfect crystal's volume, in the DFT code (2 atoms): 13 s on 8 vCPUs (Intel Xeon).", "PBEsol single points on r²SCAN's structures, in the DFT code (22 atoms): 441 s on 16 vCPUs (Intel Xeon 6975P-C).", "RPBE search for the perfect crystal's volume, in the DFT code (2 atoms): 22 s on 8 vCPUs (Intel Xeon).", "RPBE single points on r²SCAN's structures, in the DFT code (22 atoms): 685 s on 16 vCPUs (Intel Xeon Platinum 8375C).", "LDA search for the perfect crystal's volume, in the DFT code (2 atoms): 14 s on 8 vCPUs (Intel Xeon).", "LDA single points on r²SCAN's structures, in the DFT code (22 atoms): 356 s on 16 vCPUs (Intel Xeon 6975P-C)."]}